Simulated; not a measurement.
{"film": "amorphous In–Ga oxide (In:Ga = 1:1)", "defect": "one Cl in place of an O", "series": "Cl atoms in place of O in amorphous In–Ga oxide (In:Ga = 1:1), from site to site", "method": "Plane-wave PAW DFT in our DFT code, at the one k-point (¼, ¼, ¼) and at the film's own fixed lattice. r²SCAN found the structures, with the middle of a smooth cutoff at 330 eV in the searches and then at 540 eV. HSE06, DD-PBE0 and HISS are single points at those structures, at 510 eV. DD-PBE0 has 1/ε∞ = 0.275 of exact exchange, by the film's calculated ε∞, and HISS is a double range-separated hybrid. An even number of electrons was relaxed without spin, and then tested for a lower magnetic state in r²SCAN, but not in the hybrids. \"HSE06, relaxed\" is no single point, but has each structure converged again in HSE06. At each charge DFT relaxed starting structures about the site. Where a first round of those gave a form of the wanted sort, with an even number of electrons, a learned potential proposed more. The lowest form of that sort was taken, which needn't be the lowest in the cell. Where hops were searched, it then settled, step by step, into any lower minimum that it reaches with its charge kept, either over less than 0.2 eV or, if that minimum is no hop away, by a way no higher than its lowest hop. The film wasn't annealed about it. At +1 it's the ion Cl⁻ at the chosen O's site, or within 2.5 Å of it. At −1, r²SCAN searched for a form that traps two further electrons on metals, of which one lies within 4.2 Å of that site or of the ion. Where there is none, or the level (+1/−1) lies over the conduction edge, it's a shallow donor as far as this search shows, and any such trap is at most metastable. Its starts had the ion at or beside its site, so that form and level are for an ion that has had no time to diffuse away. Parting into a neutral vacancy and a distant ion is often lower, and is estimated apart, where both were calculated. That adds the vacancy's formation energy to that of the added ion that is its cell's lowest in r²SCAN, with no interaction or barrier. Charge 0 wasn't searched, since all three traps of one electron that we tested gave it to the band in a larger cell. A hop moves the defect by over 1.5 Å, or changes which anions are bonded to each other. It keeps its charge all the way, and in r²SCAN has a barrier back of at least 0.15 eV. Ways on which the charge leaves for a band weren't aimed at, and don't count. A move of under 2.5 Å counts only if the ion both loses a metal and gains one. Changing places with an O was hardly searched. A hop may only cross the void that it's in, and leaving that can take several times as much, so the lowest doesn't show how mobile it is. Its hops were aimed at places between the film's atoms. Most leave its own site vacant, though an O may move in. Those by way of a second vacancy, which may be far lower, weren't searched. A hop's barrier is r²SCAN's highest saddle over the start, with no zero-point energy or correction for images. Where it has several, those within 0.1 eV of that one were tested too, and some lower ones, as where its prefactor is large. Its rate adds the waiting time over any of them that lengthens the wait by a quarter or more in some method. An untested one may still be the slowest. A rate is along that one way, and counts no time in any minimum but the start. A hop's end may fall further. A single hop may be undone, so these aren't the activation energies of diffusion. Climbing-image nudged elastic bands (NEBs) ran towards the likeliest neighbouring minima. A saddle was sought at each hump, and any that converged was relaxed down both sides, until saddles, or NEBs with no hump, joined the two ends, or a few rounds had run. The lowest hops found are given, with each sort of end in turn. Rates are from harmonic transition-state theory with quantum modes and no thermal expansion, times Skodje and Truhlar's tunnelling factor for a parabolic barrier. A prefactor is one saddle's rate divided by exp(−barrier/kT), so it includes the zero-point energy, which the barrier leaves out. Every method's rate has r²SCAN's prefactor, in which any other mode within 15 cm⁻¹ of zero counts as 15. The modes are the whole cell's, at the lower cutoff. Structures and charges are r²SCAN's. A way that was still unjoined after a few rounds of NEBs was dropped, unless those put it under every joined hop, in which case more were run. In, Ga and Zn count as bonded to O, F or N within 2.65, 2.35 and 2.5 Å, and to Cl within 0.35 more. Two anions are bonded within 2.1 Å, or 2.3 with Cl. A metal's count of O leaves out an added O₂. Its bond to O is broken or made if it passes that length by 0.15 Å on both sides.", "film's_making": "The film is modelled by 8 cubic, periodic and stoichiometric cells of 180 atoms, with no surface and no hydrogen of their own. A learned potential cooled each from a melt, at 10 K/ps from 1,900 to 700 K, at no pressure. r²SCAN relaxed the cells to zero pressure, though a cube keeps a shear stress of about 1 GPa, and aged them: it put a vacancy (neutral, and +2) or a proton at each O, or a hydride beside each metal atom, relaxed, undid that and relaxed again, and kept any form that was over 0.04 eV lower with no O–O or metal–metal bond. A wider search can still find lower ones. A sputtered or ALD film isn't made so, and its structure may differ.", "known_errors": "At 14 sites of seven such defects in two compositions, r²SCAN's search was repeated with about twice the starts and paths. Two, of F and Cl in an O's place, found lower starts and hadn't ended. Of the others' 14 lowest barriers, eight stayed within 0.05 eV, and six fell, by 3 to 23%, so a lower hop is often missed. Converged again in cells four times as large, in r²SCAN at the lower cutoff, 13 barriers moved by 0.06 eV (root mean square; 4% of their mean), and one of them by about 20%. Another, which moves 26 atoms, didn't converge there. At the same structures, 94 r²SCAN barriers, none of them O₂'s, differed in VASP by 0.05 eV (root mean square; 4% of their mean), and the oxide ion's by 9%. Against the RPA at the same structures, 131 barriers of F, Cl, N₂ and the oxide ion differed by 8% in r²SCAN, 4% in HSE06, 5% in DD-PBE0 and 14% in HISS (root mean squares, over their mean of 1.3 eV). These defects' prefactors weren't tested, and nor was the harmonic approximation.", "lab_check": "We know of no measured barrier or rate that is surely this defect's, so these values are unchecked.", "cell": {"atoms": "In36 Ga36 O108", "side_Å": 13.23, "film's_density_g/cm³": 6.02}, "site": "cell 6, site 79 (In3Ga), an O that was chosen at random, apart from its cell's others", "charges": [{"charge": "+1", "start": {"it_is": "a chloride ion", "its_anions": [{"atom": "Cl", "its_metals_(and_how_many_O_each_has)": "In at 2.53 Å (4 O), In at 2.56 Å (4 O), In at 2.59 Å (5 O)", "Bader_charge_e": -0.65}]}, "search": "18 relaxations at neighbouring places, 7 NEBs and 5 saddles, some of which may be the same", "hops": [{"hop": "Cl moves to another place", "its_move_Å": 3.23, "its_metals": {"kept": "In", "lost": "In2", "gained": "In"}, "from_its_site_at_the_start_and_the_end_Å": [0.5, 2.8], "an_O_ends_within_1_Å_of_where_it_was": true, "saddles_on_the_way": 1, "film's_change": {"furthest_move": "Cl by 3.23 Å", "move_over_0.5_Å": "1 Cl, 2 O and 2 In", "bonds_broken": "2 In–O", "bonds_made": "1 In–O"}, "saddle": {"its_unstable_mode_moves_most": "Cl", "its_anions": [{"atom": "Cl", "its_metals_(and_how_many_O_each_has)": "In at 2.44 Å (4 O), In at 2.47 Å (4 O)", "Bader_charge_e": -0.64}], "atoms_within_3.5_Å_of_the_moving_Cl_xyz": "Cl 0.00 0.00 0.00; In 2.42 0.23 -0.28; In -1.44 0.81 -1.84; O -2.62 -0.45 -0.34; Ga 0.66 -2.74 0.11; O 2.23 -1.76 0.21; O 1.75 2.28 -0.24; O -0.87 -2.55 1.06; Ga -2.57 0.14 1.50; O -1.19 0.45 2.82; O -1.70 2.65 -0.98; O 0.11 1.53 -3.07", "imaginary_wavenumber_cm⁻¹": 52}, "end": {"it_is": "a chloride ion", "its_anions": [{"atom": "Cl", "its_metals_(and_how_many_O_each_has)": "In at 2.42 Å (4 O), In at 2.47 Å (4 O)", "Bader_charge_e": -0.64}]}, "end_over_the_start_eV": {"r²SCAN": -0.28, "HSE06": -0.2, "DD-PBE0": -0.2, "HISS": -0.16, "HSE06, relaxed": -0.23}, "barrier_eV": {"r²SCAN": 1.53, "HSE06": 1.53, "DD-PBE0": 1.53, "HISS": 1.55, "HSE06, relaxed": 1.54}, "barrier's_range_across_methods": {"eV": 0.02, "percent_of_their_mean": 2}, "zero-point_change_eV": 0.02, "rates": {"100 °C": {"prefactor_THz": 0.81, "log10_of_the_rate_per_second": {"r²SCAN": -8.8, "HSE06": -8.7, "DD-PBE0": -8.7, "HISS": -9.0, "HSE06, relaxed": -8.9}, "range_in_decades": 0.3}, "250 °C": {"prefactor_THz": 0.91, "log10_of_the_rate_per_second": {"r²SCAN": -2.8, "HSE06": -2.8, "DD-PBE0": -2.8, "HISS": -3.0, "HSE06, relaxed": -2.9}, "range_in_decades": 0.2}, "400 °C": {"prefactor_THz": 0.96, "log10_of_the_rate_per_second": {"r²SCAN": 0.5, "HSE06": 0.5, "DD-PBE0": 0.5, "HISS": 0.4, "HSE06, relaxed": 0.5}, "range_in_decades": 0.2}}}], "notes": ["r²SCAN's search also met a minimum 0.28 eV under the start, with the defect 3.2 Å away and 5 of the atoms moved by over 0.5 Å."]}], "note_on_the_runs": "A run of rough relaxations has up to four, with the time of all and the steps of the longest.", "run_times": ["rough r²SCAN relaxations of a search, in our DFT code, 5 runs (180 atoms): 349 to 1,732 s each on 4 vCPUs (AMD EPYC, Intel Xeon).", "rough r²SCAN bands, with their saddles and descents, in our DFT code, 7 runs (180 atoms): 915 to 4,369 s each on 4 vCPUs (AMD EPYC, Intel Xeon).", "r²SCAN saddle search and single point, in our DFT code (180 atoms): 461 s on 8 vCPUs (Intel Xeon).", "single points in HSE06, DD-PBE0, HISS, with the search for lower states, in our DFT code, 2 runs (180 atoms): 842 to 948 s each on 16 vCPUs (AMD EPYC).", "HSE06 saddle search and single point, in our DFT code (180 atoms): 3,148 s on 16 vCPUs (Intel Xeon).", "r²SCAN relaxation and single point, in our DFT code (180 atoms): 374 s on 8 vCPUs (Intel Xeon).", "HSE06 relaxation and single point, in our DFT code (180 atoms): 630 s on 16 vCPUs (Intel Xeon).", "the whole cell's rough r²SCAN force constants, by finite differences, in our DFT code, 2 runs (180 atoms): 243 to 253 s each on one H100."]}